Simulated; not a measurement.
{"formula": "VMnGe", "space_group": "Pnma", "property": "orbital make-up of the electronic states", "method": {"name": "r²SCAN, with Löwdin's projections of the states", "program": "our DFT code", "known_error": "In our tests on 61 crystals, our DFT code and VASP agreed within 0.05 eV on a centre and 1 point on a share nine times in ten, but another choice of orbitals often changes a share by 10 to 60% of itself, and typically moves a centre by 0.1 eV, or by 0.3 for an early metal's d and 0.7 for a metal's p."}, "notes": ["Our DFT code projects the states on free atoms' orbitals, made orthogonal by Löwdin's method, and our own script averages over energy, so counts and shares are approximate.", "A shell's centre is the mean energy of the middle 80% of its filled states, over all its element's atoms, and its marks are the means around their 10% and 90% points. Its count includes its share of the bonds, so a formally empty shell has one too.", "Energies are from the Fermi level, and states are counted down to −12 eV, or −17 for V 3d, Ge 4s and Ge 4p. A shell may have gaps between its marks, so its centre is a mean and needn't be a level. Weight in a distant band can pull a mark far out, and the centre too.", "Densities of states are of both spins, and are converged to about 5%, except beside narrow peaks and in dips. Those at the Fermi level are averaged over about 0.1 eV, so beside a steep edge they take in its tail.", "The rest of the states lies in shells that aren't named, such as most elements' outer s, or in no orbital, as between the atoms. Most metals' empty p shells aren't projected on, so their neighbours' counts and shares take in part of that weight.", "The remaining notes are on the crystal's structure and ground state.", "r²SCAN can give a metal moments that are too large, or that the real one lacks, and can choose the wrong order.", "r²SCAN's large moments on Mn made several metals' volumes over 5% too large in our tests."], "values": {"filled_shells": {"V 3d": {"electrons_per_atom": 4.0, "centre_eV": -1.93, "lower_mark_eV": -4.5, "upper_mark_eV": -0.5}, "Mn 3d": {"electrons_per_atom": 5.7, "centre_eV": -2.84, "lower_mark_eV": -4.7, "upper_mark_eV": -1.0}, "Ge 4s": {"electrons_per_atom": 1.4, "centre_eV": -9.75, "lower_mark_eV": -10.9, "upper_mark_eV": -6.1}, "Ge 4p": {"electrons_per_atom": 3.4, "centre_eV": -3.77, "lower_mark_eV": -5.8, "upper_mark_eV": -1.3}}, "states_at_the_fermi_level_per_eV_per_atom": 0.32, "mean_states_per_eV_per_atom_in_ranges_from_the_fermi_level": {"−1.5 to 0 eV": 0.7, "−0.3 to 0 eV": 0.4, "0 to 0.3 eV": 0.52, "0 to 1.5 eV": 1.04}, "shares_at_the_fermi_level_percent": {"V 3d": 57, "Mn 3d": 32, "Ge 4p": 7, "Ge 4s": 1, "the rest": 4}, "states_at_the_fermi_level_per_eV_per_atom_of_its_element": {"V 3d": 0.54, "Mn 3d": 0.3, "Ge 4s": 0.006, "Ge 4p": 0.063}}, "structure": {"cell": {"a": 6.187, "b": 3.597, "c": 7.684}, "sites": [["V", "4c", 0.054, 0.25, 0.1981], ["Mn", "4c", 0.1374, 0.25, 0.5689], ["Ge", "4c", 0.2291, 0.25, 0.8793]], "relaxed_in": "r²SCAN", "starting_structure": "a guess, made by putting other elements into another crystal's structure, and relaxing or resizing it with learned potentials"}, "ground_state": {"method": "r²SCAN", "program": "our DFT code", "energy_above_hull_meV_per_atom": 30, "magnetic_order": "ferrimagnetic"}, "notes_on_the_results": {"notes": ["Within 1.5 eV of the Fermi level the density of states, per eV and atom and averaged over about 0.1 eV, is highest (1.44) at +1.40 eV. Within 1.5 eV of the Fermi level it is lowest (0.29) at −0.05 eV."]}, "run_times": {"this_property": ["Our DFT code, r²SCAN single point with density of states (12 atoms, 300 k-points, 1,782-point k-mesh for the density of states, spin-polarised): 83 s on 16 vCPUs (AMD EPYC)."]}}